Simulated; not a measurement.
{"material": "Pnma Ni₃B(001) on Pmn2₁ Cu₂CdSiS₄(110)", "family": "metals on semiconductors and insulators", "design": {"substrate": "Cu2CdSiS4", "film": "Ni3B", "fit": 1}, "method": "One abrupt interface between two stoichiometric slabs in vacuum, at 0 K, with the film strained to the substrate. Indices are on the axes of each space group's standard setting. Each crystal was relaxed beforehand in r²SCAN+rVV10 in VASP. The learned potential PET-MAD ranked its faces and endings, and with D3 chose the arrangement, and but for magnetic metals and some other magnets set the film's thinning and inner displacements and each slab's far face, which DFT holds as they are. r²SCAN+rVV10 in our DFT code (PAW, 480 eV, dipole correction) relaxed up to 6 Å on each side of the interface, and the same atoms of each slab alone, for up to three pairs of endings. The values are those of the pair with the highest work of separation less the cost of its two cuts, which is the potential's less what the bare slabs gain in DFT. Band edges are those of the unstrained bulk crystals in HSE06, plus any spin–orbit shift from r²SCAN in VASP, lined up by the atoms' potentials in each slab's middle, and followed to the interface along any field there.", "check_against_measurements": {"summary": "The barriers were compared with published measurements on 249 pairs, whatever face was measured and with a pair's two barriers related by its measured gap, and were 0.45 eV off for electrons and 0.53 for holes (root mean square), with the largest misses on wide gaps. Their differences between two substrates under one metal beat predicting none, though for electrons only narrowly without the gaps of over 5 eV, but those between two metals on one substrate didn't: they were 0.44 eV off against 0.38, though 70% of those measured at 0.2 eV or more had the right sign. The works were compared with those of 62 pairs, mostly from liquid drops on ceramics or glass and then raised by 28% (the median by which the solid metals' calculated surface energies exceed their liquids' measured surface tensions), and were 0.76 J/m² too high on average, most of all on nitrides, SiC and diamond, and their differences were worse than predicting none (1.04 against 0.54 J/m²). The dipole is unchecked. Where two metals' barriers were calculated to differ by 0.65 eV or more, the measured difference was typically a third of that, so a ranking of metals is the calculation's, and may not hold in real contacts. The 25 electron barriers that were calculated at 0.6 eV or less, with 1.5 eV or more for holes, were 0.5 eV too low on average. About a fifth of the library was added after this comparison: most of its magnets, ordered alloys and semimetals, every crystal of over 24 atoms, and those with Pr, Nd or a noble gas. Eleven electron barriers with those metals, seven of them Cr's, were then 0.77 eV off, or 0.43 without Cr on BN, which was 2.2 eV too low. Three more were stopped unfinished.", "properties": {"electron barrier": {"bar": "missed, with an error in a change of substrate of 0.63 eV, against a bar of 0.40 and 1.31 for predicting no change", "least_change_taken_as_resolved": "0.65 eV"}, "hole barrier": {"bar": "missed, with an error in a change of substrate of 0.80 eV, against a bar of 0.40 and 1.71 for predicting no change", "least_change_taken_as_resolved": "0.8 eV"}}, "failed": {"a barrier's change between two metals on one substrate": "an error of 0.44 eV, against a bar of 0.40 and 0.38 for predicting no change", "work of separation": "an error in a change of 1.04 J/m², against a bar of 0.45 and 0.54 for predicting no change"}}, "known_limit": "Against measurements of liquid metals on crystals with a gap, this method's works of separation did worse than predicting no change. They are those of ideal, clean faces, and can be many times the measured ones, above all on diamond, SiC and nitrides.", "warnings": ["Nothing tests how far the two crystals would react in time, or whether this interface could be grown. Other faces, endings or oxygen contents can give very different values."], "caution": "Some of these results are doubtful; see the notes after them.", "substrate": {"formula": "Cu2CdSiS4", "space_group": "Pmn2_1", "lattice_lengths_A": [7.579, 6.415, 6.223], "face": "(110)", "cells_in_the_ending": 1, "outer_planes_before_relaxing": "CdS, CuS at 0.4 Å, CuS at 1.2 Å, SiS at 1.7 Å", "on_the_relaxed_bare_face": "each element's outermost atom lies at a depth of 0.0 Å for S, 0.6 Å for Cd, 0.9 Å for Cu and 1.6 Å for Si", "hse06_gap_eV": 2.36, "r2scan_rvv10_gap_without_spin_orbit_coupling_eV": 1.44, "spin_orbit_coupling_included": true, "bare_ionisation_energy_eV": 5.71, "bare_electron_affinity_eV": 3.36}, "film": {"formula": "Ni3B", "space_group": "Pnma", "lattice_lengths_A": [5.139, 6.54, 4.328], "face": "(001)", "cells_in_the_ending": 1, "outer_planes_before_relaxing": "Ni₃, B at 0.4 Å, NiB at 1.1 Å, Ni₂ at 1.3 Å", "on_the_relaxed_bare_face": "each element's outermost atom lies at a depth of 0.0 Å for Ni and 0.5 Å for B", "note": "The lattice lengths are the unstrained crystal's, and the bare levels the strained film's.", "bare_work_function_eV": 4.74}, "fit": "2 cells of Ni₃B(001) on 1 of Cu₂CdSiS₄(110), with [010] along [001], in 61.8 Å² and 176 atoms; the film is strained by −3.4% and −4.8% in the plane and +5.1% along its normal", "values": {"electron_barrier_eV": 1.14, "hole_barrier_eV": 1.22, "work_of_separation_J_per_m2": 1.84, "shortest_distance_across_A": 2.12, "interface_dipole_eV": 0.24}, "standard_errors": {}, "definitions": {"electron_barrier_eV": "The substrate's conduction edge less the Fermi level.", "hole_barrier_eV": "The Fermi level less the substrate's valence edge.", "work_of_separation_J_per_m2": "The energy to part the interface into two relaxed slabs, with the film still strained.", "shortest_distance_across_A": "The shortest distance between an atom of the substrate and one of the film.", "interface_dipole_eV": "How far joining raises the film's levels against the substrate's, from where a common vacuum level puts them."}, "search": ["the learned potential PET-MAD, with D3's dispersion, relaxed 48 placings of 3 pairs of endings, and has a work of separation of 1.99 J/m² for this one", "Cu₂CdSiS₄ ends, before relaxing and in one cell of its face, in CdS, CuS at 0.4 Å, CuS at 1.2 Å, SiS at 1.7 Å", "Ni₃B ends, before relaxing and in one cell of its face, in Ni₃, B at 0.4 Å, NiB at 1.1 Å, Ni₂ at 1.3 Å"], "other_endings": ["in the same DFT with Ni₃B ending in NiB, Ni₂ at 0.4 Å, Ni₃ at 1.3 Å, B at 1.6 Å, which ranks 0.26 J/m² behind: electron barrier 1.13 eV, hole barrier 1.23 eV, dipole +0.72 eV and work of separation 1.51 J/m², with a bare work function of 5.20 eV for Ni₃B and B–Cu nearest across (its joined cell's furthest atom, of Ni, moved 1.22 Å; less sure, for a rearranged joined cell)", "in the same DFT with Ni₃B ending in B, NiB at 0.7 Å, Ni₂ at 0.9 Å, Ni₃ at 1.8 Å, which ranks 0.38 J/m² behind: electron barrier 1.02 eV, hole barrier 1.34 eV, dipole +0.71 eV and work of separation 1.55 J/m², with a bare work function of 5.09 eV for Ni₃B and B–S nearest across (its joined cell's furthest atom, of B, moved 1.84 Å; less sure, for a rearranged joined cell and a rearranged bare slab)"], "bonding": "shortest distance across 2.12 Å (B–Cu, the film's atom first); contacts within 1.17 times their covalent radii and 0.7 Å of both atoms' shortest: B–Cu 3.2 per nm² at 2.12–2.13 Å, Ni–S 9.7 per nm² at 2.15–2.33 Å, B–Cd 1.6 per nm² at 2.42 Å, Ni–Cu 16.2 per nm² at 2.43–2.77 Å, Ni–Cd 6.5 per nm² at 2.60–2.88 Å, Ni–Si 1.6 per nm² at 2.66 Å", "structure": {"cell_A": [[6.223, 0.0, 0.0], [0.0, 9.93, 0.0], [0.0, 0.0, 50.4]], "symbols": "Cd S Cu S Cu S Si S S Si S Cu S Cu S Cd Cd S Cu S Cu S Si S S Si S Cu S Cu S Cd Cd S Cu S Cu S Si S S Si S Cu S Cu S Cd Cd S Cu S Cu S Si S S Si S Cu S Cu S Cd Cd S Cu S Cu S Si S S Si S Cu S Cu S Cd Ni Ni Ni B B Ni Ni Ni Ni Ni Ni B B Ni Ni Ni Ni Ni Ni B B Ni Ni Ni Ni Ni Ni B B Ni Ni Ni Ni Ni Ni B B Ni Ni Ni Ni Ni Ni B B Ni Ni Ni Ni Ni Ni B B Ni Ni Ni Ni Ni Ni B B Ni Ni Ni Ni Ni Ni B B Ni Ni Ni Ni Ni Ni B B Ni Ni Ni Ni Ni Ni B B Ni Ni Ni Ni Ni Ni B B Ni Ni Ni", "substrate_atoms": 80, "positions_from_the_learned_potential_A": [[5.97, 6.71, 7.31], [3.62, 6.31, 6.68], [3.0, 8.23, 7.64], [0.9, 8.89, 7.17], [5.93, 3.0, 8.48], [3.85, 3.04, 7.79], [3.15, 4.96, 8.27], [0.99, 4.84, 8.39], [4.17, 9.62, 8.91], [0.08, 9.47, 9.05], [0.94, 1.44, 9.45], [3.24, 1.72, 9.52], [3.93, 5.66, 10.18], [6.22, 5.88, 10.19], [0.59, 8.07, 10.62], [3.14, 8.04, 10.65], [0.01, 2.33, 11.64], [3.71, 2.28, 11.67], [3.11, 4.46, 11.97], [0.84, 4.69, 12.03], [6.22, 8.81, 12.7], [3.95, 8.9, 12.92], [3.15, 0.93, 13.23], [1.02, 0.81, 13.38], [4.13, 5.45, 13.76], [0.04, 5.33, 13.91], [0.84, 7.29, 14.22], [3.11, 7.38, 14.44], [3.95, 1.57, 15.11], [6.22, 1.8, 15.17], [0.59, 3.99, 15.48], [3.13, 3.95, 15.54], [0.02, 8.1, 16.5], [3.71, 8.05, 16.55], [3.11, 0.32, 16.87], [0.84, 0.55, 16.92], [6.22, 4.67, 17.6], [3.95, 4.76, 17.82], [3.15, 6.72, 18.13], [1.02, 6.6, 18.27], [4.13, 1.3, 18.66], [0.04, 1.18, 18.8], [0.84, 3.14, 19.12], [3.11, 3.23, 19.34], [3.95, 7.35, 20.01], [6.22, 7.58, 20.06], [0.59, 9.78, 20.38], [3.13, 9.73, 20.44], [0.02, 3.95, 21.39], [3.71, 3.91, 21.45], [3.11, 6.1, 21.76], [0.84, 6.33, 21.82], [6.22, 0.52, 22.49], [3.95, 0.61, 22.71], [3.15, 2.57, 23.03], [1.02, 2.45, 23.17], [4.13, 7.09, 23.56], [0.04, 6.97, 23.7], [0.84, 8.93, 24.01], [3.11, 9.02, 24.23], [3.95, 3.21, 24.91], [6.22, 3.44, 24.96], [0.59, 5.67, 25.34], [3.11, 5.54, 25.29], [0.15, 9.71, 26.41], [3.78, 9.74, 26.2], [3.16, 1.97, 26.75], [0.89, 2.25, 26.66], [0.12, 6.47, 27.51], [4.03, 6.27, 27.59], [3.34, 8.27, 27.69], [1.3, 8.3, 28.29], [4.17, 3.13, 28.49], [0.06, 2.92, 28.51], [0.86, 4.84, 29.09], [3.73, 5.97, 30.01], [4.66, 9.08, 29.13], [5.9, 7.28, 30.09], [0.8, 1.37, 29.81], [3.42, 1.12, 29.95], [1.55, 1.15, 43.72], [3.95, 1.15, 43.72], [5.86, 2.61, 43.51], [2.75, 4.67, 43.21], [5.86, 0.77, 43.01], [2.75, 2.85, 42.57], [0.84, 4.31, 42.35], [4.66, 4.31, 42.35], [0.84, 1.82, 41.53], [4.66, 1.82, 41.53], [2.75, 0.33, 41.3], [5.86, 3.31, 41.01], [2.75, 2.15, 40.61], [5.86, 5.11, 40.22], [1.56, 3.63, 40.06], [3.94, 3.63, 40.05], [1.56, 1.16, 39.26], [3.94, 1.16, 39.26], [5.86, 2.62, 39.1], [2.75, 4.63, 38.73], [5.86, 0.84, 38.32], [2.75, 2.84, 37.96], [0.83, 4.31, 37.8], [4.67, 4.31, 37.8], [0.83, 1.82, 36.99], [4.67, 1.83, 36.99], [2.75, 0.35, 36.83], [5.86, 3.32, 36.47], [2.75, 2.16, 36.04], [5.86, 5.12, 35.69], [1.55, 3.68, 35.56], [3.96, 3.68, 35.54], [1.55, 1.09, 34.76], [3.96, 1.11, 34.77], [5.86, 2.64, 34.58], [2.73, 4.66, 34.13], [5.89, 0.83, 33.79], [2.74, 2.8, 33.68], [0.83, 4.29, 33.21], [4.63, 4.29, 33.12], [0.85, 1.89, 32.51], [4.65, 1.89, 32.49], [2.76, 0.44, 32.38], [5.85, 3.3, 31.86], [2.8, 2.48, 31.84], [5.97, 5.06, 31.03], [1.44, 3.36, 30.74], [4.06, 3.57, 30.76], [1.55, 6.12, 43.72], [3.95, 6.12, 43.72], [5.86, 7.57, 43.51], [2.75, 9.63, 43.21], [5.86, 5.74, 43.01], [2.75, 7.81, 42.57], [0.84, 9.27, 42.35], [4.66, 9.27, 42.35], [0.84, 6.79, 41.53], [4.66, 6.79, 41.53], [2.75, 5.3, 41.3], [5.86, 8.28, 41.01], [2.75, 7.12, 40.61], [5.86, 0.14, 40.22], [1.56, 8.59, 40.06], [3.94, 8.59, 40.05], [1.56, 6.12, 39.26], [3.94, 6.12, 39.26], [5.86, 7.59, 39.1], [2.75, 9.59, 38.73], [5.86, 5.8, 38.32], [2.75, 7.8, 37.96], [0.83, 9.27, 37.8], [4.67, 9.27, 37.8], [0.83, 6.79, 36.99], [4.67, 6.79, 36.99], [2.75, 5.32, 36.83], [5.86, 8.28, 36.47], [2.75, 7.1, 36.05], [5.87, 0.13, 35.71], [1.56, 8.57, 35.5], [3.94, 8.58, 35.53], [1.56, 6.12, 34.69], [3.94, 6.09, 34.7], [5.85, 7.57, 34.53], [2.77, 9.56, 34.2], [5.85, 5.76, 33.76], [2.8, 7.78, 33.37], [0.87, 9.25, 33.22], [4.71, 9.28, 33.27], [0.85, 6.77, 32.4], [4.66, 6.64, 32.34], [2.68, 5.16, 32.08], [5.87, 8.25, 31.96], [2.69, 7.04, 31.52], [5.87, 0.2, 31.26], [1.56, 8.58, 30.91], [3.95, 8.54, 31.1]], "relaxed_positions_A": [[5.97, 6.71, 7.31], [3.62, 6.31, 6.68], [3.0, 8.23, 7.64], [0.9, 8.89, 7.17], [5.93, 3.0, 8.48], [3.85, 3.04, 7.79], [3.15, 4.96, 8.27], [0.99, 4.84, 8.39], [4.17, 9.62, 8.91], [0.08, 9.47, 9.05], [0.94, 1.44, 9.45], [3.24, 1.72, 9.52], [3.93, 5.66, 10.18], [6.22, 5.88, 10.19], [0.59, 8.07, 10.62], [3.14, 8.04, 10.65], [0.01, 2.33, 11.64], [3.71, 2.28, 11.67], [3.11, 4.46, 11.97], [0.84, 4.69, 12.03], [6.22, 8.81, 12.7], [3.95, 8.9, 12.92], [3.15, 0.93, 13.23], [1.02, 0.81, 13.38], [4.13, 5.45, 13.76], [0.04, 5.33, 13.91], [0.84, 7.29, 14.22], [3.11, 7.38, 14.44], [3.95, 1.57, 15.11], [6.22, 1.8, 15.17], [0.59, 3.99, 15.48], [3.13, 3.95, 15.54], [0.02, 8.1, 16.5], [3.71, 8.05, 16.55], [3.11, 0.32, 16.87], [0.84, 0.55, 16.92], [6.22, 4.67, 17.6], [3.95, 4.76, 17.82], [3.15, 6.72, 18.13], [1.02, 6.6, 18.27], [4.13, 1.3, 18.66], [0.04, 1.18, 18.8], [0.84, 3.14, 19.12], [3.11, 3.23, 19.34], [3.95, 7.35, 20.01], [6.22, 7.58, 20.06], [0.59, 9.78, 20.38], [3.13, 9.73, 20.44], [0.02, 3.95, 21.39], [3.71, 3.91, 21.45], [3.11, 6.1, 21.76], [0.84, 6.33, 21.82], [6.22, 0.52, 22.49], [3.95, 0.61, 22.71], [3.15, 2.57, 23.03], [1.02, 2.45, 23.17], [4.13, 7.09, 23.56], [0.04, 6.97, 23.7], [0.84, 8.93, 24.01], [3.11, 9.02, 24.23], [3.95, 3.21, 24.91], [6.22, 3.44, 24.96], [0.58, 5.65, 25.31], [3.11, 5.55, 25.3], [0.07, 9.72, 26.36], [3.73, 9.74, 26.21], [3.14, 2.0, 26.74], [0.87, 2.22, 26.64], [0.05, 6.37, 27.5], [3.98, 6.24, 27.6], [3.26, 8.24, 27.67], [1.19, 8.24, 28.14], [4.16, 3.08, 28.51], [0.05, 2.86, 28.5], [0.85, 4.77, 29.09], [3.86, 6.05, 30.09], [4.57, 9.04, 29.12], [6.05, 7.4, 30.14], [0.8, 1.28, 29.78], [3.47, 1.11, 30.06], [1.57, 1.17, 43.82], [3.97, 1.17, 43.82], [5.88, 2.62, 43.61], [2.77, 4.68, 43.3], [5.88, 0.79, 43.1], [2.77, 2.87, 42.67], [0.86, 4.33, 42.45], [4.68, 4.33, 42.45], [0.86, 1.84, 41.63], [4.68, 1.84, 41.63], [2.77, 0.35, 41.4], [5.88, 3.33, 41.11], [2.77, 2.17, 40.71], [5.88, 5.12, 40.32], [1.58, 3.64, 40.16], [3.96, 3.64, 40.15], [1.58, 1.18, 39.36], [3.96, 1.18, 39.36], [5.88, 2.64, 39.2], [2.77, 4.65, 38.83], [5.88, 0.85, 38.42], [2.77, 2.85, 38.06], [0.85, 4.32, 37.9], [4.69, 4.33, 37.89], [0.85, 1.84, 37.09], [4.69, 1.84, 37.09], [2.77, 0.37, 36.93], [5.88, 3.34, 36.56], [2.78, 2.2, 36.14], [5.88, 5.15, 35.81], [1.56, 3.7, 35.62], [3.98, 3.7, 35.61], [1.57, 1.15, 34.87], [3.98, 1.13, 34.86], [5.87, 2.69, 34.64], [2.76, 4.7, 34.16], [5.88, 0.87, 33.89], [2.77, 2.83, 33.75], [0.86, 4.32, 33.24], [4.65, 4.31, 33.15], [0.88, 1.93, 32.62], [4.67, 1.91, 32.54], [2.77, 0.48, 32.48], [5.87, 3.32, 31.86], [2.81, 2.54, 31.89], [6.02, 5.1, 31.05], [1.41, 3.3, 30.75], [4.1, 3.58, 30.78], [1.57, 6.14, 43.82], [3.97, 6.14, 43.82], [5.88, 7.59, 43.61], [2.77, 9.65, 43.3], [5.88, 5.76, 43.1], [2.77, 7.83, 42.67], [0.86, 9.29, 42.45], [4.68, 9.29, 42.45], [0.86, 6.8, 41.63], [4.68, 6.8, 41.63], [2.77, 5.31, 41.4], [5.88, 8.3, 41.11], [2.77, 7.14, 40.71], [5.88, 0.16, 40.32], [1.58, 8.61, 40.16], [3.96, 8.61, 40.15], [1.58, 6.14, 39.36], [3.96, 6.14, 39.36], [5.88, 7.61, 39.2], [2.77, 9.61, 38.83], [5.88, 5.82, 38.42], [2.77, 7.82, 38.06], [0.85, 9.29, 37.9], [4.69, 9.29, 37.89], [0.85, 6.81, 37.09], [4.69, 6.81, 37.09], [2.77, 5.34, 36.93], [5.88, 8.3, 36.56], [2.78, 7.12, 36.14], [5.89, 0.15, 35.8], [1.58, 8.59, 35.6], [3.97, 8.6, 35.6], [1.57, 6.13, 34.79], [3.97, 6.1, 34.79], [5.87, 7.59, 34.58], [2.78, 9.58, 34.31], [5.87, 5.74, 33.87], [2.82, 7.79, 33.47], [0.88, 9.31, 33.37], [4.71, 9.32, 33.32], [0.89, 6.76, 32.5], [4.69, 6.67, 32.44], [2.7, 5.15, 32.07], [5.93, 8.27, 32.07], [2.74, 7.04, 31.6], [5.94, 0.22, 31.35], [1.65, 8.63, 31.18], [4.02, 8.54, 31.13]], "largest_force_eV_per_A": 0.029}, "notes_on_the_results": {"warnings": ["The joined cell has rearranged, moving an atom of Cu in Cu₂CdSiS₄ by 1.9 Å, and another search could end elsewhere.", "The crystals have begun to react or mix, and the values include that. These atoms have lost at least half of their shortest bonds to their own crystal, and are bonded to the other: 1 Cu of Cu₂CdSiS₄ (from S to B) and 1 S of Cu₂CdSiS₄ (from Cu to Ni)."]}, "run_times": ["structure search with the learned potential PET-MAD and D3 (176 atoms): 521 s on 16 vCPUs (AMD EPYC).", "r²SCAN+rVV10 potentials and edges of a bulk crystal in our DFT code (16 atoms): 8 s on 16 vCPUs (AMD EPYC).", "HSE06 band edges of a bulk crystal in our DFT code (16 atoms): 22 s on 16 vCPUs (AMD EPYC).", "r²SCAN+rVV10 relaxation of a slab in our DFT code, 7 runs (80 to 176 atoms): 75 to 977 s each on 16 vCPUs (AMD EPYC, Intel Xeon).", "r²SCAN+rVV10 single point of a slab in our DFT code, 3 runs (176 atoms): 418 to 584 s each on 60 vCPUs (Intel Xeon).", "r²SCAN+rVV10 single point of a slab in our DFT code, 4 runs (80 to 96 atoms): 140 to 305 s each on 16 vCPUs (AMD EPYC, Intel Xeon)."]}